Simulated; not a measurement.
{"property": "nucleation of a metal on a surface: a small cluster, flat against heaped", "metal": "Ta", "atoms": 6, "substrate": "a free monolayer of MoS₂, with one top S in 16 missing", "series": ["Ta clusters on a free monolayer of MoS₂, with one top S in 16 missing, by the number of atoms", "Clusters of 6 atoms on a free monolayer of MoS₂, with one top S in 16 missing, by the metal", "Clusters of 6 Ta atoms, by the substrate"], "slab": "The sheet has the bulk crystal's lattice, and one atom is held so that it can't drift. Its cell has 47 atoms.", "method": "Plane-wave PAW DFT, with a dipole correction, a 2×2 k-mesh and 0.03 eV of Gaussian smearing, from which the energies are extrapolated to none. r²SCAN+rVV10 (cutoff 450 eV) chose the structures. PBEsol (420 eV) and rev-vdW-DF2 (420 eV) relaxed those again wherever they give a value, with no wider search. All are on r²SCAN+rVV10's lattice. HSE06+D3(BJ) (420 eV) gives single points on r²SCAN+rVV10's structures. In the DFT code each final energy had a search for lower electronic states with collinear spins, which doesn't try every magnetic order. There is no spin–orbit, zero-point or thermal term, and no vibrations were calculated. The free atom is in each method's lowest state, which needn't be the real atom's.", "search": "The learned potentials PET-MAD-S v1.6.0 and PET-OMat-S v1.0.0 (with D3) and a third one relaxed 530 random, grown and altered starts, and any that split or came within 4.3 Å of its periodic image was dropped. r²SCAN+rVV10 at 450 eV on a 1×1 k-mesh shifted off Γ began to relax 26 of their low structures, and went on with 4, of which 3 had the full settings. A potential also chose some of the relaxations' steps, but every structure here ends on DFT's own forces (at most 0.06 eV/Å, or 0.08 in the other relaxed methods).", "definitions": "A cluster is heaped if an atom sits on top of others, or stands over 1.2 Å above one and clearly further from the slab, so an upright one counts. Any other is called flat, and can be tilted, puckered or even three-dimensional. Either may be a saddle. One under which a bond of the slab has parted counts apart, as reacted. Reactions, alloying and defects weren't searched for. But for their difference, the energies are of the lower of flat and heaped, and a positive binding is a gain.", "known_errors": "This method missed our own marks against measurements. In r²SCAN+rVV10, dimers' binding on metals had a median error of 47% (0.09 eV; always guessing the measured median gives 34%), too strong in 6 of 14, with the right sign in 10 of 11 changes over 0.1 eV. Lone atoms' binding, nearly all on metals, had a median error of 26% (0.53 eV; always guessing the measured median gives 15%), too strong in 21 of 26, with the right sign in 48 of 62 changes over 0.1 eV. Whether the flat cluster of six is the lower gave the observed wetting in 50 of 59 pairs, and wrongly said 'wets' in 9 and 'does not wet' in 0, while guessing that metals alone are wetted gets 50. No nitride, silica or passivated face was among these. A search of twice the effort from another seed, on 25 random pairs of this sort, ended over 0.1 eV lower for 8 of 129 structures and as much higher for 1 (by at most 1.2 eV, or 11% of that one's binding against free atoms). It found 6 forms that the first hadn't, and missed 3. With a denser mesh (and a metal one layer thicker) or a wider sheet, the binding per atom of 12 clusters of four against free atoms moved by at most 0.09 eV (2%). Heaped less flat moved by at most 0.11 eV (10% of its mean size), but for one case whose new search missed the lowest heap, by 2.0 eV.", "doubts": ["The lone adatom sits in the cell's one vacancy, so a binding against lone adatoms or smaller clusters sets one cluster on one vacancy against parts that each have their own. It's far weaker than the binding of an atom that arrives over the perfect sheet, and a negative value doesn't mean that the atoms repel.", "Some of these results are doubtful; see the notes after them."], "note": "Its flat form's atoms differ in height by 1.9 Å, so that form isn't a level layer.", "energies_eV": {"heaped less flat, for the whole cluster (positive if flat is lower)": {"r²SCAN+rVV10": -1.76, "PBEsol": -1.7, "rev-vdW-DF2": -1.87, "HSE06+D3(BJ)": -1.44}, "binding per atom, against lone adatoms": {"r²SCAN+rVV10": -0.13, "PBEsol": 0.08, "rev-vdW-DF2": 0.03, "HSE06+D3(BJ)": -0.46}, "binding of the last atom, against a lone adatom": {"r²SCAN+rVV10": 0.96, "PBEsol": 1.25, "rev-vdW-DF2": 0.9}, "energy per atom over the bulk metal": {"r²SCAN+rVV10": 2.16, "PBEsol": 2.05, "rev-vdW-DF2": 2.02}, "binding per atom, against free atoms": {"r²SCAN+rVV10": 6.15, "PBEsol": 6.88, "rev-vdW-DF2": 6.23, "HSE06+D3(BJ)": 6.18}, "binding against two clusters, of 4 and 2 atoms": {"r²SCAN+rVV10": 1.45, "PBEsol": 1.61, "rev-vdW-DF2": 1.72, "HSE06+D3(BJ)": 0.75}, "binding against two clusters, of 3 and 3 atoms": {"r²SCAN+rVV10": 2.1, "PBEsol": 2.29, "rev-vdW-DF2": 2.17}}, "agreement_on_the_sign": {"heaped less flat, for the whole cluster (positive if flat is lower)": "all 4 methods agree", "binding per atom, against lone adatoms": "the methods disagree"}, "reacted_over_the_lowest_intact_in_r²SCAN+rVV10_eV": -1.57, "structures_in_r²SCAN+rVV10": {"surface_cell_ang": [[12.69, 0.0], [-6.35, 10.99]], "flat": {"shape": "three-dimensional", "raised_atoms": 0, "distances_between_neighbours_ang": [2.56, 2.63, 2.65, 2.67, 2.71, 2.78, 2.82, 2.97, 3.0], "each_atom's_nearest_in_the_slab_ang": ["S 2.38, S 2.57", "S 2.32, S 2.35, S 2.60", "S 2.40", "S 2.37, S 2.40, S 2.46", "S 2.62, S 2.67, Mo 2.74, Mo 2.79, S 2.89", "S 2.33, S 2.37, S 2.56"], "heights_over_the_clean_slab's_highest_atom_but_H_ang": [1.71, 1.64, 2.43, 1.61, 0.54, 1.58], "largest_move_of_a_slab_atom_but_H_ang": 0.46, "bader_charge_e": 3.98, "atoms'_Hirshfeld_moments_muB": [-0.1, 0.8, -0.1, 0.0, 0.0, -0.5], "moment_of_the_cell_muB": 0.0, "highest_filled_and_lowest_empty_level_on_the_mesh_from_the_vacuum_eV": [-4.09, -3.88], "binding_within_the_cluster_lifted_off_and_frozen_eV": 21.26, "binding_of_that_frozen_cluster_to_the_slab_eV": 13.87, "distance_to_its_periodic_image_ang": 6.9, "atoms_from_its_middle_ang": ["Ta -2.38 -1.11 0.13", "Ta 3.43 -1.02 0.05", "Ta -0.88 0.84 0.85", "Ta 0.61 -1.19 0.02", "Ta -2.73 1.22 -1.04", "Ta 1.94 1.25 -0.01"], "nearest_slab_atoms_ang": ["S 3.80 0.76 -1.40", "S 0.11 0.72 -1.34", "S 2.13 -2.26 -1.45", "S -1.03 -2.16 -1.53", "S 2.09 3.34 -1.50", "S -4.20 -2.00 -1.45", "S 5.25 -2.07 -1.47", "S -4.18 3.33 -1.60", "S -1.17 3.32 -1.57", "Mo -4.25 1.59 -3.29", "Mo -1.06 1.59 -3.25", "Mo -2.63 -1.07 -3.03", "S -5.67 0.69 -1.56", "Mo 2.12 1.50 -3.10", "Mo 0.59 -1.17 -3.11", "Mo 3.67 -1.17 -3.11"]}, "heaped": {"shape": "three-dimensional", "raised_atoms": 2, "distances_between_neighbours_ang": [2.44, 2.6, 2.66, 2.66, 2.66, 2.66, 2.71, 2.72, 2.73, 2.77, 2.78, 3.02], "each_atom's_nearest_in_the_slab_ang": ["S 2.54, S 2.55, Mo 2.70", "S 2.39, S 2.40, S 2.62", "S 2.37, S 2.59", "S 4.22", "S 2.37, S 2.59", "S 4.45"], "heights_over_the_clean_slab's_highest_atom_but_H_ang": [0.78, 1.66, 1.79, 3.91, 1.79, 3.44], "largest_move_of_a_slab_atom_but_H_ang": 0.38, "bader_charge_e": 2.59, "atoms'_Hirshfeld_moments_muB": [0.3, 0.4, 0.1, 0.2, 0.1, 0.4], "moment_of_the_cell_muB": 2.0, "highest_filled_and_lowest_empty_level_on_the_mesh_from_the_vacuum_eV": [-3.65, -3.32], "binding_within_the_cluster_lifted_off_and_frozen_eV": 27.19, "binding_of_that_frozen_cluster_to_the_slab_eV": 9.69, "distance_to_its_periodic_image_ang": 9.3, "atoms_from_its_middle_ang": ["Ta 1.66 0.96 -1.45", "Ta -1.98 -1.14 -0.57", "Ta 0.73 -1.32 -0.44", "Ta -0.86 -0.49 1.68", "Ta -0.78 1.30 -0.44", "Ta 1.22 0.70 1.22"], "nearest_slab_atoms_ang": ["S -0.60 -2.37 -2.09", "S -2.35 0.67 -2.09", "S 4.05 0.54 -2.21", "S 2.49 3.24 -2.21", "S 2.50 -2.20 -2.13", "S -0.65 3.26 -2.13", "S -3.82 -2.21 -2.10", "Mo 2.59 1.49 -3.92", "Mo -2.22 -1.28 -3.67", "Mo 0.95 -1.24 -3.69", "Mo -0.60 1.44 -3.68"]}, "reacted": {"shape": "three-dimensional", "distances_between_neighbours_ang": [2.61, 2.68, 2.69, 2.7, 2.7, 2.72, 2.79, 2.8, 2.83, 2.85], "each_atom's_nearest_in_the_slab_ang": ["S 2.44", "S 2.40, S 2.60, S 2.75", "S 2.27, S 2.47", "S 2.41, S 2.45, S 2.59", "S 2.39, S 2.73", "S 2.48, S 2.63, Mo 2.76, Mo 2.76"], "heights_over_the_clean_slab's_highest_atom_but_H_ang": [2.74, 0.81, 1.65, 1.62, 1.7, 0.59], "slab_bonds_parted": {"Mo–S": 3}, "largest_move_of_a_slab_atom_but_H_ang": 3.66, "bader_charge_e": 4.12, "atoms'_Hirshfeld_moments_muB": [0.1, 0.0, 0.3, 0.5, -0.1, 0.1], "moment_of_the_cell_muB": 2.0, "highest_filled_and_lowest_empty_level_on_the_mesh_from_the_vacuum_eV": [-4.16, -3.94], "distance_to_its_periodic_image_ang": 8.3, "atoms_from_its_middle_ang": ["Ta -0.13 -0.27 1.22", "Ta -2.14 -0.88 -0.71", "Ta -1.67 1.64 0.13", "Ta 1.11 1.88 0.10", "Ta 2.36 -0.41 0.18", "Ta 0.47 -1.96 -0.93"], "nearest_slab_atoms_ang": ["S -0.35 1.01 -1.61", "S 2.86 1.23 -1.48", "S -1.30 -2.39 0.96", "S -3.51 1.19 -1.45", "S -0.35 -4.23 -1.51", "S 1.26 3.97 -1.41", "S 4.32 -1.53 -1.35", "Mo 1.23 -3.40 -3.16", "S -1.93 3.92 -1.40", "Mo -0.41 -0.63 -3.19", "Mo -3.49 -0.59 -3.15", "S -4.94 -1.52 -1.45", "Mo 2.72 -0.69 -2.96", "Mo 1.24 2.16 -3.07", "S 2.75 -4.23 -1.46", "Mo -1.93 2.15 -3.09", "Mo -1.93 -3.31 -3.06"]}}, "states_in_HSE06+D3(BJ)": {"flat": {"moment_of_the_cell_muB": 0.0, "highest_filled_and_lowest_empty_level_on_the_mesh_from_the_vacuum_eV": [-4.14, -3.65]}, "heaped": {"moment_of_the_cell_muB": 0.0, "highest_filled_and_lowest_empty_level_on_the_mesh_from_the_vacuum_eV": [-3.72, -3.09]}, "clean slab": {"band_edges_from_the_vacuum_on_a_3x3_mesh_through_Gamma_eV": [-6.25, -4.62]}, "D3's_part_of_heaped_less_flat_which_can_jump_with_coordination_eV": 0.65}, "lone_adatom": {"binding_against_the_free_atom_eV": {"r²SCAN+rVV10": 6.28, "PBEsol": 6.8, "rev-vdW-DF2": 6.21, "HSE06+D3(BJ)": 6.64}, "in_r²SCAN+rVV10": {"each_atom's_nearest_in_the_slab_ang": ["Mo 2.59, Mo 2.59, S 2.63, S 2.64, Mo 2.90"], "heights_over_the_clean_slab's_highest_atom_but_H_ang": [0.29], "largest_move_of_a_slab_atom_but_H_ang": 0.2, "bader_charge_e": 0.95, "atoms'_Hirshfeld_moments_muB": [0.8], "moment_of_the_cell_muB": 1.0, "highest_filled_and_lowest_empty_level_on_the_mesh_from_the_vacuum_eV": [-4.46, -4.0]}}, "free_atom's_unpaired_electrons": {"r²SCAN+rVV10": 3.0, "PBEsol": 3.0, "rev-vdW-DF2": 3.0, "HSE06+D3(BJ)": 3.0}, "bulk_metal_cohesive_energy_eV": {"r²SCAN+rVV10": 8.31, "PBEsol": 8.93, "rev-vdW-DF2": 8.26}, "clean_slab_in_r²SCAN+rVV10": {"band_edges_from_the_vacuum_on_a_3x3_mesh_through_Gamma_eV": [-6.02, -4.85]}, "other_runs": "Those of the lone adatom, the clean slab and the other references are in this pair's record of two atoms, and each smaller cluster's in its own.", "notes_on_the_results": {"doubts": ["With 2, 3, 4, 5 and 6 Ta a reacted structure lies lower in r²SCAN+rVV10, so the intact ones that the energies use are only metastable."]}, "run_times": ["relaxations with a learned potential, and not DFT, 5 runs (53 atoms): 1 to 32 s each on one shared H100.", "search for a cluster's structures on the learned potential PET-MAD-S v1.6.0 (53 atoms): 383 s on 8 vCPUs (AMD EPYC).", "search for a cluster's structures on the learned potential PET-OMat-S v1.0.0 (53 atoms): 205 s on 8 vCPUs (AMD EPYC).", "r²SCAN+rVV10 points of a first look at a cluster, in the DFT code, 11 runs (53 atoms): 146 to 466 s each on 8 vCPUs (AMD EPYC, Intel Xeon).", "r²SCAN+rVV10 points of a first look at a cluster (first steps chosen on PET-OMat-S v1.0.0, corrected to them), in the DFT code, 6 runs (53 atoms): 224 to 821 s each on 8 vCPUs (AMD EPYC, Intel Xeon).", "r²SCAN+rVV10 points of a first look at a cluster (first steps chosen on PET-MAD-S v1.6.0, corrected to them), in the DFT code, 9 runs (53 atoms): 212 to 1,593 s each on 8 vCPUs (AMD EPYC, AMD EPYC 9755, Intel Xeon).", "r²SCAN+rVV10 points that relax a cluster (first steps chosen on PET-MAD-S v1.6.0, corrected to them), in the DFT code, 3 runs (53 atoms): 197 to 606 s each on 8 vCPUs (Intel Xeon).", "r²SCAN+rVV10 points that relax a cluster (first steps chosen on PET-OMat-S v1.0.0, corrected to them), in the DFT code (53 atoms): 242 s on 8 vCPUs (Intel Xeon).", "r²SCAN+rVV10 points that relax a cluster, with the search for lower states (first steps chosen on PET-MAD-S v1.6.0, corrected to them), in the DFT code, 3 runs (53 atoms): 287 to 1,101 s each on 16 vCPUs (AMD EPYC, Intel Xeon).", "PBEsol points that relax a cluster, with the search for lower states (first steps chosen on PET-MAD-S v1.6.0, corrected to them), in the DFT code, 2 runs (53 atoms): 405 to 442 s each on 16 vCPUs (Intel Xeon).", "rev-vdW-DF2 points that relax a cluster, with the search for lower states (first steps chosen on PET-MAD-S v1.6.0, corrected to them), in the DFT code, 2 runs (53 atoms): 257 to 293 s each on 16 vCPUs (AMD EPYC).", "HSE06+D3(BJ) single point of a cluster on its slab, with the search for lower states, in the DFT code, 2 runs (53 atoms): 2,515 to 3,294 s each on 32 vCPUs (AMD EPYC 9755).", "r²SCAN+rVV10 single points of a cluster lifted off its slab, with the search for lower states, in the DFT code, 2 runs (6 atoms): 123 to 920 s each on 8 vCPUs (AMD EPYC)."]}